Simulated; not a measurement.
{"material": "R-3m B₆O(01-12) on Fm-3m MnS(100)", "family": "junctions of semiconductors and insulators", "design": {"substrate": "MnS", "film": "B6O", "fit": 1}, "method": "One abrupt interface between two stoichiometric slabs in vacuum, at 0 K, with the film strained to the substrate. Indices are on the axes of each space group's standard setting. Each crystal was relaxed beforehand in r²SCAN+rVV10 in VASP. The learned potential PET-MAD ranked its faces and endings, and with D3 chose the arrangement, and but for magnetic metals and some other magnets set the film's thinning and inner displacements and each slab's far face, which DFT holds as they are. r²SCAN+rVV10 in our DFT code (PAW, 480 eV, dipole correction) relaxed up to 6 Å on each side of the interface, and the same atoms of each slab alone, for up to three pairs of endings. The values are those of the pair with the highest work of separation less the cost of its two cuts, which is the potential's less what the bare slabs gain in DFT. Band edges are those of the unstrained bulk crystals in HSE06, plus any spin–orbit shift from r²SCAN in VASP, lined up by the atoms' potentials in each slab's middle, and followed to the interface along any field there.", "check_against_measurements": {"summary": "The valence offsets were compared with published measurements on 103 pairs, whatever face was measured, and the conduction offsets on 40, many of them derived from measured gaps. They were 0.91 and 0.93 eV off (root mean square). Half of the valence offsets were within 0.38 eV, but 19 missed by over 1 eV, and the worst by 3.9 eV. Sorted afterwards, those with a face that is said to be made neutral by a partly filled plane, or with a warning of a field, did no better than predicting no change, and those with a gap of over 6 eV were about 1.2 eV off. The work and the dipole are unchecked. About a fifth of the library was added after this comparison: most of its magnets, ordered alloys and semimetals, every crystal of over 24 atoms, and those with Pr, Nd or a noble gas.", "properties": {"valence offset": {"bar": "missed, with a mean error in a change of 0.92 eV, against a bar of 0.35 and 1.76 for predicting no change", "least_change_taken_as_resolved": "0.95 eV"}, "conduction offset": {"bar": "missed, with a mean error in a change of 0.70 eV, against a bar of 0.35 and 1.42 for predicting no change", "least_change_taken_as_resolved": "0.95 eV"}}}, "known_limit": "Our DFT code often warns that a k-mesh, which is shifted off Γ, lacks the crystal's symmetry. For 107 bulk crystals with that warning, the HSE06 gaps were within 0.1 eV of VASP's. Its effect on the slabs is untested.", "warnings": ["HSE06 can miss a magnet's gap by over 1 eV. It makes those of iron(III)'s and chromium(III)'s oxides too wide, and those of manganese(II)'s compounds too narrow.", "Nothing tests how far the two crystals would react in time, or whether this interface could be grown. Other faces, endings or oxygen contents can give very different values."], "substrate": {"formula": "MnS", "space_group": "Fm-3m", "lattice_lengths_A": [5.145, 5.145, 5.145], "face": "(100)", "cells_in_the_ending": 1, "outer_planes_before_relaxing": "Mn₂S₂, Mn₂S₂ at 2.6 Å", "on_the_relaxed_bare_face": "each element's outermost atom lies at a depth of 0.0 Å for S and 0.2 Å for Mn", "space_group_note": "The group is that without the spins. The cell was relaxed in a magnetic order of lower symmetry.", "hse06_gap_eV": 2.82, "r2scan_rvv10_gap_without_spin_orbit_coupling_eV": 1.64, "spin_orbit_coupling_included": false, "bare_ionisation_energy_eV": 5.33, "bare_electron_affinity_eV": 2.51}, "film": {"formula": "B6O", "space_group": "R-3m", "lattice_lengths_A": [5.373, 5.373, 12.259], "face": "(01-12)", "cells_in_the_ending": 1, "outer_planes_before_relaxing": "B₃, O at 0.6 Å, B₂ at 1.0 Å, B₂ at 1.5 Å", "on_the_relaxed_bare_face": "each element's outermost atom lies at a depth of 0.0 Å for B and 0.5 Å for O", "note": "The lattice lengths are the unstrained crystal's, and the bare levels the strained film's.", "hse06_gap_eV": 2.8, "r2scan_rvv10_gap_without_spin_orbit_coupling_eV": 2.11, "spin_orbit_coupling_included": false, "bare_ionisation_energy_eV": 6.27, "bare_electron_affinity_eV": 3.47}, "fit": "2 cells of B₆O(01-12) on 2 of MnS(100), with [20-2-1] along [01-1], in 52.9 Å² and 196 atoms; the film is strained by +0.3% and −4.2% in the plane and +1.2% along its normal", "values": {"valence_offset_eV": 0.34, "conduction_offset_eV": 0.32, "work_of_separation_J_per_m2": 1.88, "shortest_distance_across_A": 1.93, "interface_dipole_eV": 1.28, "alignment": "staggered (type II), with the lower conduction edge in MnS and the higher valence edge in B₆O"}, "standard_errors": {}, "definitions": {"valence_offset_eV": "The film's valence edge less the substrate's.", "conduction_offset_eV": "The film's conduction edge less the substrate's.", "work_of_separation_J_per_m2": "The energy to part the interface into two relaxed slabs, with the film still strained.", "shortest_distance_across_A": "The shortest distance between an atom of the substrate and one of the film.", "interface_dipole_eV": "How far joining raises the film's levels against the substrate's, from where a common vacuum level puts them."}, "search": ["the learned potential PET-MAD, with D3's dispersion, relaxed 32 placings, and has a work of separation of 2.23 J/m² for this one", "MnS ends, before relaxing and in one cell of its face, in Mn₂S₂, Mn₂S₂ at 2.6 Å", "B₆O ends, before relaxing and in one cell of its face, in B₃, O at 0.6 Å, B₂ at 1.0 Å, B₂ at 1.5 Å", "the potential has no spin, and was given Mg in place of Mn"], "other_endings": [], "bonding": "shortest distance across 1.93 Å (B–S, the film's atom first); contacts within 1.17 times their covalent radii and 0.7 Å of both atoms' shortest: B–S 7.6 per nm² at 1.93–1.99 Å, B–Mn 3.8 per nm² at 2.14 Å, O–Mn 3.8 per nm² at 2.14 Å", "magnetism": ["bulk MnS is antiferromagnetic, with 4.3 µB on Mn, which came lowest from 3 collinear starts in VASP's r²SCAN before it was relaxed, by 76 meV for each magnetic atom; longer and non-collinear orders weren't tried, and the real crystal's may differ", "in our DFT code's spheres, which differ from VASP's, its magnetic atoms nearest the interface have 3.7 to 4.0 µB on Mn, against 4.3 µB on Mn at the bare face; inside the slab they have 4.3 µB on Mn", "MnS's cells are counted as magnetic ones, and its slab's moments needn't cancel", "with spins started as in the bulk, the joined cell has 0.0 µB, and its parts 0.0"], "moments_of_the_structures_atoms_bohr_magnetons": [4.29, 0.03, -4.29, -0.03, 4.3, -0.01, -4.3, 0.01, 4.28, 0.0, -4.28, -0.0, 4.28, 0.0, -4.28, 0.0, 4.29, 0.0, -4.28, -0.0, 4.27, -0.01, -4.29, 0.01, 3.7, -0.01, -4.0, 0.02, 4.29, 0.03, -4.29, -0.03, 4.3, -0.01, -4.3, 0.01, 4.29, 0.0, -4.28, -0.0, 4.28, -0.0, -4.28, -0.0, 4.28, 0.0, -4.29, -0.0, 4.29, -0.01, -4.27, 0.01, 4.0, -0.02, -3.7, 0.01, 0.0, -0.0, -0.0, 0.0, -0.0, 0.0, -0.0, -0.0, 0.0, 0.0, 0.0, 0.0, 0.0, -0.0, -0.0, 0.0, 0.0, -0.0, -0.0, -0.0, 0.0, -0.0, 0.0, 0.0, 0.0, -0.0, -0.0, -0.0, 0.0, -0.0, 0.0, 0.0, 0.0, -0.0, 0.0, 0.0, -0.0, 0.0, 0.0, 0.0, -0.0, 0.0, 0.0, -0.0, 0.0, 0.0, -0.0, -0.0, 0.0, -0.0, 0.0, 0.0, -0.0, 0.0, -0.0, 0.0, -0.0, -0.0, -0.0, 0.0, -0.0, -0.0, -0.0, -0.0, -0.0, 0.0, 0.03, 0.03, -0.01, -0.01, -0.0, 0.0, 0.0, 0.0, 0.0, 0.0, 0.0, -0.0, -0.0, -0.0, 0.0, -0.0, -0.0, 0.0, 0.0, -0.0, -0.0, 0.0, 0.0, -0.0, 0.0, 0.0, 0.0, -0.0, -0.0, 0.0, 0.0, 0.0, -0.0, 0.0, -0.0, -0.0, -0.0, 0.0, -0.0, -0.0, 0.0, -0.0, -0.0, -0.0, 0.0, -0.0, -0.0, 0.0, -0.0, -0.0, 0.0, 0.0, -0.0, 0.0, -0.0, -0.0, 0.0, -0.0, 0.0, -0.0, 0.0, 0.0, 0.0, -0.0, 0.0, 0.0, 0.0, 0.0, 0.0, -0.0, -0.03, -0.03, 0.01, 0.01], "structure": {"cell_A": [[0.0, 7.261, 0.0], [-7.292, 0.0, 0.0], [0.0, 0.0, 50.4]], "symbols": "Mn S Mn S Mn S Mn S Mn S Mn S Mn S Mn S Mn S Mn S Mn S Mn S Mn S Mn S Mn S Mn S Mn S Mn S Mn S Mn S Mn S Mn S Mn S Mn S Mn S Mn S Mn S Mn S B B B O B B B B B B O B B B B B B O B B B B B B O B B B B B B O B B B B B B O B B B B B B O B B B B B B O B B B B B B O B B B B B B O B B B B B B O B B B B B B O B B B B B B O B B B B B B O B B B B B B O B B B B B B O B B B B B B O B B B B B B O B B B B B B O B B B B B B O B B B", "substrate_atoms": 56, "positions_from_the_learned_potential_A": [[-3.65, 3.57, 7.78], [-1.82, 5.38, 7.6], [-3.65, 7.2, 7.78], [-1.82, 1.75, 7.6], [-1.82, 5.38, 10.22], [-3.65, 7.2, 10.3], [-1.82, 1.75, 10.22], [-3.65, 3.57, 10.3], [-3.65, 7.2, 12.87], [-1.82, 1.75, 12.87], [-3.65, 3.57, 12.87], [-1.82, 5.38, 12.87], [-1.82, 1.77, 15.44], [-3.65, 3.58, 15.44], [-1.82, 5.4, 15.44], [-3.65, 7.21, 15.44], [-3.65, 3.6, 18.02], [-1.82, 5.41, 18.02], [-3.65, 7.23, 18.02], [-1.82, 1.78, 18.02], [-1.89, 5.4, 20.54], [-3.62, 0.02, 20.63], [-1.76, 1.81, 20.54], [-3.67, 3.54, 20.74], [-3.56, 0.11, 23.12], [-1.66, 1.89, 23.48], [-3.75, 3.38, 23.45], [-1.93, 5.26, 23.22], [-0.0, 3.57, 7.78], [-5.47, 5.38, 7.6], [-0.0, 7.2, 7.78], [-5.47, 1.75, 7.6], [-5.47, 5.38, 10.22], [-0.0, 7.2, 10.3], [-5.47, 1.75, 10.22], [-0.0, 3.57, 10.3], [-7.29, 7.2, 12.87], [-5.47, 1.75, 12.87], [-7.29, 3.57, 12.87], [-5.47, 5.38, 12.87], [-5.47, 1.77, 15.44], [-7.29, 3.58, 15.44], [-5.47, 5.4, 15.44], [-7.29, 7.21, 15.44], [-7.29, 3.6, 18.02], [-5.47, 5.41, 18.02], [-7.29, 7.23, 18.02], [-5.47, 1.78, 18.02], [-5.41, 5.44, 20.54], [-0.03, 7.17, 20.74], [-5.53, 1.76, 20.54], [-7.27, 3.65, 20.63], [-0.11, 7.01, 23.45], [-5.58, 1.63, 23.22], [-7.21, 3.74, 23.12], [-5.31, 5.52, 23.48], [-0.82, 3.45, 42.8], [-0.42, 1.91, 42.54], [-6.57, 3.06, 42.53], [-3.23, 2.23, 42.27], [-1.95, 2.55, 41.87], [-7.21, 4.58, 41.88], [-6.39, 1.73, 41.44], [-5.22, 0.57, 41.4], [-6.11, 3.41, 40.93], [-0.79, 1.45, 40.93], [-1.15, 0.14, 40.44], [-0.28, 4.13, 40.17], [-1.5, 2.91, 40.17], [-7.12, 2.46, 39.92], [-0.65, 6.91, 39.14], [-0.21, 5.23, 38.91], [-2.61, 2.84, 38.91], [-6.63, 1.98, 38.6], [-5.3, 2.35, 38.12], [-7.01, 0.65, 38.12], [-2.57, 1.56, 37.68], [-1.37, 0.37, 37.65], [-2.29, 3.21, 37.21], [-0.58, 4.91, 37.21], [-0.97, 3.58, 36.73], [-0.09, 0.33, 36.42], [-4.97, 2.72, 36.42], [-6.93, 5.91, 36.17], [-0.48, 3.11, 35.41], [-0.03, 1.43, 35.16], [-6.09, 2.66, 35.16], [-2.8, 1.8, 34.85], [-1.47, 2.17, 34.37], [-6.83, 4.11, 34.37], [-6.04, 1.38, 33.93], [-1.2, 3.83, 33.9], [-5.76, 3.04, 33.46], [-0.41, 1.1, 33.46], [-0.79, 7.04, 32.97], [-7.21, 3.78, 32.67], [-1.15, 2.55, 32.67], [-6.76, 2.1, 32.42], [-0.3, 6.56, 31.66], [-7.15, 4.88, 31.41], [-2.26, 2.48, 31.41], [-6.27, 1.63, 31.1], [-4.94, 2.0, 30.62], [-6.66, 0.3, 30.62], [-2.22, 1.21, 30.18], [-1.02, 0.02, 30.15], [-1.94, 2.86, 29.71], [-0.23, 4.56, 29.71], [-0.61, 3.22, 29.23], [-7.03, 7.24, 28.92], [-4.62, 2.37, 28.93], [-2.94, 1.93, 28.68], [-0.12, 2.75, 27.92], [-6.96, 1.08, 27.66], [-5.72, 2.31, 27.68], [-2.45, 1.45, 27.37], [-1.13, 1.81, 26.88], [-6.48, 3.75, 26.91], [-5.67, 1.04, 26.45], [-0.85, 3.47, 26.4], [-5.36, 2.72, 26.0], [-0.02, 0.72, 25.96], [-0.44, 6.72, 25.44], [-6.84, 3.4, 25.28], [-0.75, 2.19, 25.18], [-6.33, 1.78, 24.97], [-4.47, 7.08, 42.8], [-4.07, 5.54, 42.54], [-2.93, 6.69, 42.53], [-6.88, 5.86, 42.27], [-5.59, 6.18, 41.87], [-3.56, 0.95, 41.88], [-2.74, 5.36, 41.44], [-1.57, 4.2, 41.4], [-2.47, 7.04, 40.93], [-4.43, 5.08, 40.93], [-4.8, 3.77, 40.44], [-3.93, 0.5, 40.17], [-5.15, 6.54, 40.17], [-3.48, 6.09, 39.92], [-4.3, 3.28, 39.14], [-3.85, 1.6, 38.91], [-6.26, 6.47, 38.91], [-2.99, 5.62, 38.6], [-1.65, 5.98, 38.12], [-3.36, 4.28, 38.12], [-6.22, 5.19, 37.68], [-5.02, 4.0, 37.65], [-5.94, 6.84, 37.21], [-4.23, 1.28, 37.21], [-4.61, 7.21, 36.73], [-3.74, 3.96, 36.42], [-1.33, 6.35, 36.42], [-3.29, 2.28, 36.17], [-4.13, 6.74, 35.41], [-3.68, 5.06, 35.16], [-2.44, 6.29, 35.16], [-6.45, 5.43, 34.85], [-5.12, 5.8, 34.37], [-3.19, 0.48, 34.37], [-2.4, 5.01, 33.93], [-4.84, 0.2, 33.9], [-2.12, 6.67, 33.46], [-4.05, 4.73, 33.46], [-4.44, 3.41, 32.97], [-3.56, 0.15, 32.67], [-4.8, 6.18, 32.67], [-3.11, 5.73, 32.42], [-3.95, 2.93, 31.66], [-3.5, 1.25, 31.41], [-5.91, 6.11, 31.41], [-2.63, 5.26, 31.1], [-1.3, 5.63, 30.62], [-3.01, 3.93, 30.62], [-5.87, 4.84, 30.18], [-4.67, 3.65, 30.15], [-5.59, 6.49, 29.71], [-3.88, 0.93, 29.71], [-4.25, 6.86, 29.23], [-3.39, 3.61, 28.92], [-0.98, 6.0, 28.93], [-6.59, 5.56, 28.68], [-3.77, 6.38, 27.92], [-3.32, 4.71, 27.66], [-2.08, 5.94, 27.68], [-6.1, 5.08, 27.37], [-4.78, 5.44, 26.88], [-2.83, 0.12, 26.91], [-2.02, 4.67, 26.45], [-4.5, 7.11, 26.4], [-1.71, 6.35, 26.0], [-3.67, 4.35, 25.96], [-4.08, 3.09, 25.44], [-3.2, 7.03, 25.28], [-4.39, 5.82, 25.18], [-2.68, 5.41, 24.97]], "relaxed_positions_A": [[-3.65, 3.57, 7.78], [-1.82, 5.38, 7.6], [-3.65, 7.2, 7.78], [-1.82, 1.75, 7.6], [-1.82, 5.38, 10.22], [-3.65, 7.2, 10.3], [-1.82, 1.75, 10.22], [-3.65, 3.57, 10.3], [-3.65, 7.2, 12.87], [-1.82, 1.75, 12.87], [-3.65, 3.57, 12.87], [-1.82, 5.38, 12.87], [-1.82, 1.77, 15.44], [-3.65, 3.58, 15.44], [-1.82, 5.4, 15.44], [-3.65, 7.21, 15.44], [-3.65, 3.6, 18.02], [-1.82, 5.41, 18.02], [-3.65, 7.23, 18.02], [-1.82, 1.78, 18.02], [-1.88, 5.37, 20.58], [-3.61, 0.0, 20.6], [-1.77, 1.82, 20.6], [-3.68, 3.54, 20.67], [-3.51, 0.31, 23.15], [-1.64, 1.87, 23.41], [-3.73, 3.32, 23.31], [-1.95, 5.22, 23.17], [-0.0, 3.57, 7.78], [-5.47, 5.38, 7.6], [-0.0, 7.2, 7.78], [-5.47, 1.75, 7.6], [-5.47, 5.38, 10.22], [-0.0, 7.2, 10.3], [-5.47, 1.75, 10.22], [-0.0, 3.57, 10.3], [-7.29, 7.2, 12.87], [-5.47, 1.75, 12.87], [-7.29, 3.57, 12.87], [-5.47, 5.38, 12.87], [-5.47, 1.77, 15.44], [-7.29, 3.58, 15.44], [-5.47, 5.4, 15.44], [-7.29, 7.21, 15.44], [-7.29, 3.6, 18.02], [-5.47, 5.41, 18.02], [-7.29, 7.23, 18.02], [-5.47, 1.78, 18.02], [-5.41, 5.45, 20.6], [-0.04, 7.17, 20.67], [-5.52, 1.74, 20.58], [-7.26, 3.64, 20.6], [-0.08, 6.95, 23.31], [-5.59, 1.59, 23.17], [-7.16, 3.94, 23.15], [-5.29, 5.5, 23.41], [-0.83, 3.47, 42.77], [-0.43, 1.93, 42.51], [-6.58, 3.07, 42.5], [-3.24, 2.25, 42.24], [-1.95, 2.56, 41.84], [-7.22, 4.59, 41.85], [-6.4, 1.75, 41.41], [-5.23, 0.59, 41.37], [-6.12, 3.43, 40.9], [-0.79, 1.47, 40.9], [-1.16, 0.15, 40.41], [-0.29, 4.15, 40.14], [-1.51, 2.93, 40.14], [-7.13, 2.48, 39.89], [-0.66, 6.93, 39.11], [-0.22, 5.25, 38.88], [-2.62, 2.85, 38.88], [-6.64, 2.0, 38.57], [-5.3, 2.36, 38.09], [-7.02, 0.67, 38.09], [-2.58, 1.57, 37.65], [-1.38, 0.39, 37.62], [-2.3, 3.23, 37.18], [-0.59, 4.92, 37.18], [-0.97, 3.6, 36.7], [-0.1, 0.34, 36.39], [-4.98, 2.74, 36.39], [-6.94, 5.92, 36.14], [-0.49, 3.12, 35.38], [-0.04, 1.44, 35.13], [-6.1, 2.67, 35.13], [-2.81, 1.82, 34.82], [-1.48, 2.19, 34.34], [-6.84, 4.12, 34.34], [-6.05, 1.4, 33.9], [-1.2, 3.84, 33.87], [-5.77, 3.05, 33.43], [-0.41, 1.12, 33.43], [-0.8, 7.06, 32.94], [-7.22, 3.8, 32.64], [-1.16, 2.56, 32.64], [-6.76, 2.12, 32.39], [-0.31, 6.58, 31.63], [-7.15, 4.9, 31.38], [-2.27, 2.5, 31.38], [-6.28, 1.64, 31.07], [-4.95, 2.01, 30.59], [-6.66, 0.32, 30.59], [-2.23, 1.22, 30.15], [-1.03, 0.04, 30.12], [-1.95, 2.88, 29.68], [-0.24, 4.57, 29.68], [-0.62, 3.25, 29.2], [-7.04, 7.25, 28.89], [-4.63, 2.39, 28.9], [-2.94, 1.94, 28.65], [-0.14, 2.77, 27.87], [-6.97, 1.09, 27.62], [-5.73, 2.32, 27.63], [-2.46, 1.46, 27.33], [-1.13, 1.81, 26.83], [-6.48, 3.77, 26.84], [-5.67, 1.04, 26.41], [-0.85, 3.47, 26.36], [-5.36, 2.72, 25.95], [-0.04, 0.71, 25.92], [-0.44, 6.72, 25.41], [-6.84, 3.42, 25.2], [-0.74, 2.18, 25.15], [-6.34, 1.77, 24.94], [-4.48, 7.1, 42.77], [-4.08, 5.56, 42.51], [-2.94, 6.7, 42.5], [-6.89, 5.88, 42.24], [-5.6, 6.19, 41.84], [-3.57, 0.96, 41.85], [-2.75, 5.38, 41.41], [-1.58, 4.22, 41.37], [-2.47, 7.06, 40.9], [-4.44, 5.1, 40.9], [-4.8, 3.78, 40.41], [-3.94, 0.52, 40.14], [-5.16, 6.56, 40.14], [-3.48, 6.11, 39.89], [-4.31, 3.3, 39.11], [-3.86, 1.62, 38.88], [-6.26, 6.48, 38.88], [-3.0, 5.63, 38.57], [-1.66, 5.99, 38.09], [-3.37, 4.3, 38.09], [-6.23, 5.2, 37.65], [-5.03, 4.02, 37.62], [-5.95, 6.86, 37.18], [-4.24, 1.29, 37.18], [-4.62, 7.23, 36.7], [-3.75, 3.97, 36.39], [-1.33, 6.37, 36.39], [-3.29, 2.29, 36.14], [-4.13, 6.75, 35.38], [-3.68, 5.07, 35.13], [-2.45, 6.3, 35.13], [-6.46, 5.45, 34.82], [-5.13, 5.82, 34.34], [-3.2, 0.49, 34.34], [-2.41, 5.03, 33.9], [-4.85, 0.21, 33.87], [-2.12, 6.68, 33.43], [-4.06, 4.75, 33.43], [-4.44, 3.42, 32.94], [-3.57, 0.17, 32.64], [-4.8, 6.19, 32.64], [-3.12, 5.75, 32.39], [-3.96, 2.95, 31.63], [-3.51, 1.27, 31.38], [-5.92, 6.13, 31.38], [-2.63, 5.27, 31.07], [-1.3, 5.64, 30.59], [-3.02, 3.95, 30.59], [-5.88, 4.85, 30.15], [-4.67, 3.67, 30.12], [-5.59, 6.51, 29.68], [-3.88, 0.94, 29.68], [-4.27, 6.88, 29.2], [-3.39, 3.62, 28.89], [-0.98, 6.02, 28.9], [-6.58, 5.57, 28.65], [-3.78, 6.4, 27.87], [-3.32, 4.72, 27.62], [-2.08, 5.95, 27.63], [-6.1, 5.09, 27.33], [-4.78, 5.44, 26.83], [-2.83, 0.14, 26.84], [-2.03, 4.67, 26.41], [-4.49, 7.11, 26.36], [-1.72, 6.35, 25.95], [-3.68, 4.34, 25.92], [-4.08, 3.09, 25.41], [-3.19, 7.05, 25.2], [-4.38, 5.81, 25.15], [-2.69, 5.4, 24.94]], "largest_force_eV_per_A": 0.06}, "run_times": ["structure search with the learned potential PET-MAD and D3 (196 atoms): 448 s on 16 vCPUs (AMD EPYC).", "r²SCAN+rVV10 potentials and edges of a bulk crystal in our DFT code, 2 runs (4 to 14 atoms): 4 to 8 s each on 16 vCPUs (AMD EPYC).", "HSE06 band edges of a bulk crystal in our DFT code, 2 runs (4 to 14 atoms): 8 to 10 s each on 16 vCPUs (Intel Xeon).", "r²SCAN+rVV10 relaxation of a slab in our DFT code, 3 runs (56 to 196 atoms): 95 to 2,139 s each on 16 vCPUs (AMD EPYC, Intel Xeon).", "r²SCAN+rVV10 single point of a slab in our DFT code (196 atoms): 506 s on 60 vCPUs (Intel Xeon).", "r²SCAN+rVV10 single point of a slab in our DFT code, 2 runs (56 to 140 atoms): 66 to 106 s each on 16 vCPUs (Intel Xeon)."]}